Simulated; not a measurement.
{"formula": "Y6ZnIn5", "space_group": "Cmmm", "property": "plasma frequency and Fermi velocity", "method": {"name": "r²SCAN", "program": "The DFT code and BoltzTraP2 26.3.1", "known_error": "In our tests on 28 metals, its plasma frequencies missed the measured ones by 13% in the median and were mostly too high, most of all in the magnets Fe and FeSn, at 1.7 and 2.6 times the measured."}, "notes": ["BoltzTraP2 interpolated the bands from 2096 irreducible k-points. The sums over the Fermi surface are at 300 K, without spin–orbit coupling. The plasma frequency is Drude's, unscreened. All electrons are taken to have one mean free path λ, which isn't calculated. Correlations that make electrons heavier are left out."], "values": {"plasma_frequency_eV": 3.08, "rms_fermi_velocity_1e5_m_per_s": 4.53, "resistivity_times_mean_free_path_1e-16_ohm_m2": 26.9, "lowest_plasma_frequency_eV": 2.72, "highest_plasma_frequency_eV": 3.25, "resistivity_times_mean_free_path_along_best_axis_1e-16_ohm_m2": 24.6, "resistivity_times_mean_free_path_along_worst_axis_1e-16_ohm_m2": 31.7}, "structure": {"cell": {"a": 5.265, "b": 15.799, "c": 7.448}, "sites": [["Y", "4k", 0, 0, 0.2436], ["Y", "8n", 0, 0.3365, 0.246], ["Zn", "2b", 0.5, 0, 0], ["In", "2c", 0.5, 0, 0.5], ["In", "4i", 0, 0.1659, 0], ["In", "4j", 0, 0.1682, 0.5]], "relaxed_in": "r²SCAN", "starting_structure": "a guess, made by putting other elements into a known structure and scaling its cell"}, "ground_state": {"method": "r²SCAN", "program": "dft", "energy_above_hull_meV_per_atom": 28, "magnetic_order": "none"}, "notes_on_the_results": {"notes": ["The plasma frequency is 3.25 eV along b, 3.22 along c and 2.72 along a, with a root mean square of 3.08. On their own k-mesh, these sums have 0.46 states per eV and atom at the Fermi level.", "The resistivity times λ is 24.6 × 10⁻¹⁶ Ω m² along c, 25.5 along b and 31.7 along a, with a harmonic mean of 26.9."]}, "run_times": {"this_property": ["r²SCAN single point with band energies, 10 runs (12 atoms, 144 k-points): from 9 s (bands at 60 k-points) to 61 s (bands at 1,048 k-points) on 16 vCPUs, summing to 4.7 min.", "BoltzTraP2, band interpolation and Boltzmann transport, 5 runs (12 atoms): from 3 s (8 bands, 60 irreducible k-points) to 24 s (9 bands, 2,096 irreducible k-points) on 4 vCPUs (AMD EPYC), summing to 45 s.", "Together these used 79 vCPU-minutes."]}}